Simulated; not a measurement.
{"material": "amorphous Si₈₀Y₂₀ oxide", "family": "silicate, aluminate and oxynitride glasses", "design": {"Al": 0, "Mg": 0, "Sr": 0, "La": 0, "Y": 20, "Sc": 0, "Ta": 0, "Ti": 0, "nitrogen": 0}, "nominal_atomic_percent": {"Si": 27.59, "Y": 6.9, "O": 65.52}, "method": "One small cell of this glass, which a learned potential quenched from the melt. r²SCAN in the DFT code relaxed the atoms without spin, in a cell whose volume the potential had set, and HSE06 was run on the result. A gap lies between a cell's highest filled and lowest empty levels at Γ, so tail and defect states count. The formation energy is from the elements' crystals and O₂ and N₂ molecules, with no correction. The quench is many orders of magnitude faster than any real melt's, and the glass has no hydrogen or pores, so a deposited film may be denser or lighter. This composition may crystallise or unmix when it is really melted.", "check_against_measurements": "None of these values has been checked against measurements.", "atoms_in_the_cell": {"O": 53, "Si": 22, "Y": 6}, "shows_crystalline_order": false, "formation_energy_ev_per_atom": -3.091, "r2scan_gap_ev": 4.998, "hse06_gap_ev": 6.115, "relaxation": {"converged": true, "steps": 7, "energy_change_ev": -0.098, "largest_force_left_ev_per_angstrom": 0.046}, "structure_from_the_learned_potential": {"cubic_cell_side_angstrom": 10.605, "positions_angstrom": {"O": [[5.7, 4.364, 8.234], [4.058, 8.966, 2.904], [4.62, 0.397, 1.367], [1.296, 5.772, 4.699], [1.67, 10.022, 7.112], [2.056, 1.73, 6.098], [0.228, 5.299, 7.099], [1.353, 2.655, 3.498], [5.909, 9.757, 8.548], [5.136, 2.559, 5.598], [6.823, 1.946, 2.028], [4.76, 0.135, 6.476], [3.308, 3.484, 8.608], [0.566, 7.828, 6.14], [9.001, 3.872, 8.472], [8.247, 8.07, 2.027], [10.493, 0.234, 5.421], [9.552, 2.188, 2.244], [7.17, 0.955, 5.766], [9.355, 6.327, 5.136], [2.43, 10.166, 4.592], [10.397, 8.853, 8.311], [9.717, 4.032, 3.978], [0.334, 5.052, 9.785], [3.522, 0.347, 8.925], [5.286, 7.456, 7.145], [1.032, 6.853, 0.902], [0.478, 4.334, 1.709], [2.259, 7.489, 8.13], [7.758, 5.653, 3.187], [8.355, 0.014, 1.368], [5.377, 0.567, 3.841], [0.188, 1.997, 9.272], [3.502, 5.254, 3.369], [5.128, 8.55, 0.584], [9.105, 6.512, 8.655], [8.54, 1.461, 7.976], [8.597, 8.753, 10.135], [7.595, 4.386, 5.504], [3.42, 5.077, 5.937], [4.304, 6.107, 10.385], [2.547, 9.181, 0.817], [5.035, 3.26, 0.042], [8.408, 2.262, 10.518], [9.124, 5.885, 0.908], [6.443, 6.281, 1.172], [5.544, 1.821, 8.421], [6.506, 7.325, 9.384], [7.9, 8.543, 7.594], [1.527, 8.254, 3.054], [10.547, 9.213, 1.197], [4.423, 2.734, 2.732], [3.25, 7.568, 4.892]], "Si": [[1.463, 0.267, 5.684], [5.592, 1.023, 5.373], [4.072, 9.474, 1.364], [1.28, 8.362, 1.457], [0.217, 6.286, 5.776], [5.534, 7.107, 0.032], [1.212, 8.488, 7.496], [8.948, 9.18, 1.046], [8.577, 5.047, 4.463], [7.949, 6.49, 1.841], [9.029, 8.1, 8.748], [9.991, 5.178, 8.487], [9.249, 2.341, 9.137], [2.925, 5.993, 4.69], [8.299, 1.625, 1.409], [5.323, 1.422, 2.436], [0.108, 5.528, 0.72], [2.819, 8.77, 3.899], [0.022, 3.257, 2.876], [4.859, 3.237, 9.068], [4.881, 0.314, 8.119], [6.284, 8.255, 8.059]], "Y": [[3.9, 5.948, 7.942], [8.811, 10.475, 6.58], [3.157, 3.121, 4.596], [4.692, 4.638, 1.582], [2.044, 1.715, 8.325], [7.017, 3.076, 6.973]]}}, "structure_relaxed_by_dft": {"cubic_cell_side_angstrom": 10.605, "positions_angstrom": {"O": [[5.67, 4.377, 8.234], [4.053, 8.957, 2.93], [4.592, 0.404, 1.377], [1.314, 5.744, 4.703], [1.689, 9.99, 7.115], [2.092, 1.716, 6.124], [0.199, 5.282, 7.071], [1.353, 2.654, 3.479], [5.913, 9.786, 8.575], [5.124, 2.564, 5.597], [6.828, 1.901, 2.032], [4.768, 0.141, 6.492], [3.303, 3.477, 8.656], [0.564, 7.81, 6.145], [8.992, 3.87, 8.477], [8.287, 8.064, 2.043], [10.49, 0.286, 5.459], [9.559, 2.17, 2.203], [7.155, 0.974, 5.738], [9.368, 6.34, 5.081], [2.384, 10.165, 4.587], [10.388, 8.852, 8.299], [9.73, 4.05, 3.91], [0.346, 5.062, 9.749], [3.515, 0.341, 8.937], [5.26, 7.509, 7.16], [1.05, 6.832, 0.897], [0.498, 4.298, 1.651], [2.239, 7.473, 8.162], [7.749, 5.654, 3.175], [8.374, 10.597, 1.334], [5.346, 0.578, 3.848], [0.151, 1.962, 9.279], [3.516, 5.266, 3.391], [5.182, 8.579, 0.628], [9.097, 6.505, 8.628], [8.49, 1.49, 7.956], [8.625, 8.695, 10.151], [7.642, 4.394, 5.492], [3.436, 5.099, 5.961], [4.31, 6.139, 10.423], [2.586, 9.128, 0.809], [5.055, 3.272, 0.054], [8.357, 2.248, 10.495], [9.142, 5.882, 0.906], [6.463, 6.287, 1.167], [5.533, 1.84, 8.412], [6.486, 7.334, 9.387], [7.886, 8.551, 7.606], [1.543, 8.224, 3.043], [10.583, 9.209, 1.188], [4.434, 2.747, 2.731], [3.22, 7.578, 4.933]], "Si": [[1.462, 0.268, 5.72], [5.575, 1.028, 5.381], [4.082, 9.47, 1.395], [1.307, 8.337, 1.449], [0.219, 6.28, 5.753], [5.547, 7.127, 0.061], [1.215, 8.47, 7.498], [8.983, 9.16, 1.05], [8.595, 5.054, 4.437], [7.965, 6.49, 1.832], [9.028, 8.091, 8.732], [9.98, 5.168, 8.463], [9.227, 2.33, 9.127], [2.937, 5.997, 4.71], [8.295, 1.608, 1.382], [5.313, 1.419, 2.441], [0.121, 5.517, 0.693], [2.799, 8.763, 3.921], [0.033, 3.239, 2.836], [4.86, 3.242, 9.081], [4.871, 0.337, 8.13], [6.265, 8.286, 8.079]], "Y": [[3.901, 5.968, 7.957], [8.775, 10.506, 6.57], [3.153, 3.127, 4.601], [4.674, 4.641, 1.579], [2.047, 1.738, 8.361], [6.977, 3.105, 6.951]]}}, "run_times": ["a learned potential's quench at 7 K/ps in LAMMPS, 4 melts to a run, 4 runs (400 to 403 atoms): 2,916 to 3,119 s each on 4 vCPUs (Intel Xeon).", "a learned potential's quench of 6 small cells in LAMMPS (81 atoms): 240 s on 4 vCPUs (AMD EPYC).", "r²SCAN relaxation, 6 runs (79 to 81 atoms): 43 to 72 s each on 16 vCPUs (AMD EPYC, Intel Xeon).", "r²SCAN single point, 6 runs (79 to 81 atoms): 6 to 17 s each on 16 vCPUs (AMD EPYC, Intel Xeon).", "HSE06 single point, 6 runs (79 to 81 atoms): 13 to 29 s each on 16 vCPUs (AMD EPYC, Intel Xeon)."]}